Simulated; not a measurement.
{"formula": "FrBe2F5", "space_group": "C2", "property": "Bader charges", "method": {"name": "r²SCAN, with Bader's analysis of the density", "program": "our DFT code", "known_error": "In our tests on over 100 crystals, our DFT code's and VASP's mean charges of an element differed by 0.01 e in the median, and by about 0.3 e at most, in perchlorates, where our DFT code's match a calculation with all the electrons."}, "notes": ["A Bader charge is not an oxidation state: in a salt it's usually smaller, and in an alloy it also counts how the atoms share the space.", "Our own script averages the atoms' charges, and gives any maximum of the density on a bond between two like atoms of a non-metal or metalloid to those atoms.", "The values leave out spin–orbit coupling.", "The remaining notes are on the crystal's structure and ground state.", "Nearly all the compounds of Fr from which the hull is built are copies of like elements' compounds, so a missing competing phase is likelier than usual.", "The gap of a halide in r²SCAN is typically 25 to 35% too narrow, by our tests.", "With spin–orbit coupling a gap in r²SCAN is usually too narrow, so it needn't be nearer the real one than the gap without."], "values": {"mean_charges_e": {"Fr": 0.96, "Be": 1.79, "F": -0.91}, "mean_basin_volumes_Å3": {"Fr": 41.4, "Be": 1.3, "F": 16.8}}, "structure": {"cell": {"a": 8.484, "b": 4.617, "c": 6.676, "beta": 93.84}, "sites": [["Fr", "2a", 0, 0, 0], ["Be", "4c", 0.1664, 0.5946, 0.5785], ["F", "2b", 0, 0.7171, 0.5], ["F", "4c", 0.1647, 0.4836, 0.7883], ["F", "4c", 0.2142, 0.3561, 0.4269]], "relaxed_in": "r²SCAN", "starting_structure": "a guess, made by putting other elements into another crystal's structure, with its cell estimated from like compounds, by learned potentials and a fit to DFT's volumes"}, "ground_state": {"method": "r²SCAN", "program": "our DFT code", "energy_above_hull_meV_per_atom": 10, "magnetic_order": "none"}, "notes_on_the_results": {"notes": ["The remaining notes are on the crystal's structure and ground state.", "The crystal lies 10 meV per atom above another structure of this formula, one built by analogy with a form of CsBe₂F₅, in space group P4_132."]}, "run_times": {"this_property": ["Our DFT code, r²SCAN single point with Bader charges (8 atoms, 320 k-points): 35 s on 4 vCPUs (Intel Xeon)."]}}